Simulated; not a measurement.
{"material": "amorphous Sb₂₃Si₁₈Ge₁₂Te₂₆.₃Se₂₀.₇", "family": "chalcogenide glasses", "design": {"Ge": 12, "As": 0, "Sb": 23, "Si": 18, "Ga": 0, "chalcogens": {"Te": 56, "Se": 44}}, "nominal_atomic_percent": {"Sb": 23, "Si": 18, "Ge": 12, "Te": 26.32, "Se": 20.68}, "method": "One small cell of this glass, which a learned potential quenched from the melt. r²SCAN-D3 in the DFT code relaxed the atoms without spin, in a cell whose volume the potential had set, and HSE06 was run on the result. A gap lies between a cell's highest filled and lowest empty levels at Γ. The gap without tail states leaves about four orbitals per hundred atoms out of each band. The formation energy is from the elements' crystals, with no correction. The quench is many orders of magnitude faster than any real melt's, and the glass has no hydrogen or pores, so a deposited film may be denser or lighter. This composition may crystallise or unmix when it is really melted. In tests r²SCAN-D3 lowered the potential's resting cells by 20 to 75 meV/atom, so the potential's structures are approximate.", "check_against_measurements": "None of these values has been checked against measurements.", "atoms_in_the_cell": {"Ge": 10, "Sb": 18, "Se": 17, "Si": 14, "Te": 21}, "shows_crystalline_order": false, "formation_energy_ev_per_atom": -0.056, "r2scan_gap_ev": 0.607, "r2scan_gap_without_tail_states_ev": 1.28, "hse06_gap_ev": 0.901, "hse06_gap_without_tail_states_ev": 1.618, "relaxation": {"converged": true, "steps": 30, "energy_change_ev": -3.026, "largest_force_left_ev_per_angstrom": 0.032}, "structure_from_the_learned_potential": {"cubic_cell_side_angstrom": 13.729, "positions_angstrom": {"Ge": [[2.856, 13.245, 8.357], [10.888, 0.91, 2.721], [10.042, 6.345, 11.991], [9.159, 7.365, 5.902], [3.161, 4.184, 11.364], [11.884, 5.266, 13.233], [10.418, 7.957, 10.157], [6.727, 10.217, 13.519], [4.162, 2.345, 10.021], [0.003, 9.767, 2.779]], "Sb": [[10.802, 4.042, 9.062], [5.493, 5.594, 8.775], [9.043, 2.03, 1.15], [4.66, 10.655, 6.452], [8.149, 6.045, 2.11], [4.956, 5.812, 12.586], [8.453, 3.666, 7.412], [6.283, 12.562, 3.081], [3.578, 6.703, 1.277], [5.377, 12.478, 8.736], [10.583, 4.455, 1.774], [7.46, 12.807, 0.478], [6.077, 0.538, 6.613], [1.604, 2.778, 13.075], [11.415, 11.775, 5.792], [5.024, 0.115, 13.036], [6.351, 0.93, 10.649], [4.749, 2.788, 1.773]], "Se": [[11.365, 13.269, 12.359], [2.261, 6.346, 6.335], [2.242, 9.194, 3.999], [2.213, 0.943, 10.137], [13.545, 2.745, 4.941], [2.793, 8.52, 9.474], [1.196, 11.513, 8.365], [6.383, 8.551, 9.737], [10.76, 9.781, 0.178], [6.122, 3.632, 13.436], [1.629, 5.1, 9.744], [3.724, 12.717, 2.326], [2.704, 0.77, 6.282], [0.934, 12.024, 13.234], [11.191, 6.545, 8.405], [1.468, 4.732, 1.219], [13.009, 1.028, 1.559]], "Si": [[11.348, 2.039, 4.837], [0.458, 0.869, 6.081], [3.626, 10.757, 1.134], [2.493, 9.801, 7.621], [12.727, 12.83, 0.416], [6.344, 8.938, 7.451], [1.378, 10.118, 0.772], [2.997, 6.445, 8.516], [10.951, 0.515, 6.592], [8.537, 9.355, 9.553], [11.823, 11.113, 1.726], [0.019, 6.403, 0.519], [1.429, 8.472, 5.991], [10.798, 11.085, 11.999]], "Te": [[12.824, 3.232, 11.892], [0.08, 12.575, 4.614], [7.994, 7.333, 13.327], [12.767, 7.26, 2.652], [12.677, 8.537, 6.005], [4.362, 11.096, 12.375], [8.767, 0.842, 7.86], [8.679, 10.002, 7.067], [8.993, 8.366, 3.398], [5.431, 9.238, 2.06], [6.348, 6.729, 6.23], [9.996, 12.103, 3.257], [12.834, 0.876, 8.225], [8.496, 11.452, 10.979], [1.26, 8.15, 12.875], [12.184, 9.88, 10.297], [7.033, 1.75, 3.229], [8.841, 4.219, 11.055], [9.904, 4.103, 5.023], [4.885, 5.181, 3.25], [4.675, 3.121, 7.543]]}}, "structure_relaxed_by_dft": {"cubic_cell_side_angstrom": 13.729, "positions_angstrom": {"Ge": [[2.943, 13.317, 8.532], [11.072, 1.135, 2.579], [9.874, 6.327, 12.164], [8.738, 7.02, 6.456], [3.032, 4.34, 11.409], [11.921, 5.247, 13.026], [10.258, 7.962, 10.298], [7.032, 10.348, 13.337], [4.072, 2.557, 9.984], [0.09, 9.536, 2.469]], "Sb": [[10.516, 4.184, 8.94], [5.343, 5.668, 8.78], [9.326, 2.228, 0.995], [4.497, 10.631, 6.055], [8.718, 5.319, 2.461], [4.998, 5.738, 12.631], [8.551, 4.033, 6.844], [6.034, 12.571, 3.024], [3.589, 6.71, 1.327], [5.43, 12.581, 9.16], [11.22, 4.234, 1.626], [7.502, 12.957, 0.552], [6.392, 12.851, 6.527], [1.457, 2.791, 12.982], [11.386, 11.844, 5.892], [5.12, 0.214, 13.048], [6.261, 1.168, 10.584], [4.412, 2.8, 1.771]], "Se": [[11.403, 13.252, 12.488], [2.072, 6.55, 6.354], [2.0, 9.414, 3.923], [2.119, 1.175, 10.081], [0.221, 2.6, 4.78], [2.864, 8.702, 9.358], [1.274, 11.652, 8.681], [6.199, 8.819, 9.721], [10.769, 9.784, 0.297], [6.038, 3.535, 13.531], [1.503, 5.361, 9.849], [3.52, 12.525, 2.286], [2.9, 0.629, 6.344], [0.952, 11.861, 13.043], [11.278, 6.683, 8.588], [1.299, 4.616, 1.119], [13.362, 0.827, 1.65]], "Si": [[11.693, 2.118, 4.715], [0.619, 0.818, 6.162], [3.693, 10.612, 1.048], [2.411, 10.024, 7.544], [12.883, 12.735, 0.439], [6.048, 9.133, 7.409], [1.484, 9.953, 0.52], [2.892, 6.578, 8.497], [11.083, 0.679, 6.471], [8.425, 9.389, 9.56], [11.974, 11.064, 1.807], [0.021, 6.398, 0.319], [1.172, 8.686, 6.002], [10.853, 11.083, 12.097]], "Te": [[12.774, 3.251, 11.597], [0.225, 12.322, 5.05], [8.145, 7.066, 0.219], [12.832, 7.171, 2.554], [12.465, 8.636, 5.847], [4.532, 11.2, 12.373], [8.754, 1.084, 7.307], [8.486, 9.881, 7.028], [8.985, 7.845, 3.923], [5.408, 9.003, 1.981], [5.942, 6.837, 6.292], [10.206, 12.232, 3.266], [12.882, 1.098, 8.206], [8.538, 11.485, 11.04], [1.366, 8.015, 12.615], [12.096, 9.825, 10.325], [5.941, 1.536, 3.758], [8.616, 4.414, 10.979], [10.69, 4.406, 5.066], [4.875, 5.137, 3.225], [4.559, 3.29, 7.513]]}}, "run_times": ["a learned potential's quench at 0.5 K/ps in LAMMPS, 4 melts to a run, 4 runs (399 to 401 atoms): 5,082 to 7,469 s each on 4 vCPUs (AMD EPYC).", "a learned potential's quench of 6 small cells in LAMMPS (79 atoms): 197 s on 4 vCPUs (AMD EPYC).", "r²SCAN-D3 relaxation, 6 runs (77 to 80 atoms): 121 to 629 s each on 16 vCPUs (AMD EPYC, Intel Xeon).", "r²SCAN-D3 single point, 6 runs (77 to 80 atoms): 13 to 20 s each on 16 vCPUs (AMD EPYC, Intel Xeon).", "HSE06 single point, 6 runs (77 to 80 atoms): 25 to 80 s each on 16 vCPUs (AMD EPYC)."]}